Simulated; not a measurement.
{"formula": "SiAsTe3", "space_group": "R-3", "property": "Seebeck coefficient against doping and temperature", "of": {"carriers": "electrons"}, "method": {"name": "Boltzmann equation at a constant relaxation time, on r²SCAN's bands with spin–orbit coupling and without rVV10", "program": "The DFT code and BoltzTraP2 26.3.1", "known_error": "In our tests on 18 doped crystals with gaps under 1 eV in r²SCAN, it missed 76 measured coefficients by 24 μV/K in the median, and nine in ten by under 100."}, "notes": ["BoltzTraP2 interpolated the bands from 307 k-points that symmetry leaves distinct, and misses further points near the edges by about 3 meV.", "Each mass is that of one parabolic band with as many electrons and the same conductivity or Seebeck coefficient. Those are of the electrons alone, and count the undoped crystal's own among them.", "The values without an axis are for grains of all orientations side by side.", "While one sign of carrier conducts, the coefficient depends on how the relaxation time changes with energy, and not on its length. The second set of values has scattering in proportion to the density of states, which in doped crystals missed measurements by more, nearly always falling short, and sometimes had the wrong sign.", "The highest power factor is sought among the dopings of 10¹⁷ to 10²¹ per cm³ that give the coefficient the carriers' own sign, and leave the Fermi level within 0.5 eV of the gap.", "Doping only moves the Fermi level in the static crystal's bands, which is crude at 10²¹ per cm³. Phonon drag and polarons are left out, and whether the crystal can be so doped or so heated isn't calculated.", "The remaining notes are on the crystal's structure and ground state.", "Without spin–orbit coupling, a narrow gap in r²SCAN+rVV10 of a compound of Sb, Te, Hg or Tl can be too wide as well as too narrow.", "With spin–orbit coupling a gap in r²SCAN+rVV10 is usually too narrow, so it needn't be nearer the real one than the gap without."], "caution": "Some of these results are doubtful; see the notes after them.", "structure": {"cell": {"a": 6.964, "c": 21.235}, "sites": [["Si", "6c", 0, 0, 0.0537], ["As", "6c", 0, 0, 0.3317], ["Te", "18f", 0.0026, 0.3488, 0.9127]], "relaxed_in": "r²SCAN+rVV10", "starting_structure": "a guess, made by putting other elements into another crystal's structure, and relaxing or resizing it with learned potentials"}, "values": {"net_doping_per_cm3": [1e+18, 1e+19, 1e+20, 1e+21], "seebeck_coefficient_microvolt_per_K": {"300 K": [-333, -199, -104, -34], "600 K": [-529, -345, -186, -67], "900 K": [-218, -408, -248, -98]}, "seebeck_coefficient_with_scattering_by_density_of_states_microvolt_per_K": {"300 K": [-206, -46, -8, 8], "600 K": [-359, -172, -35, 25], "900 K": [-310, -264, -96, 14]}, "seebeck_coefficient_by_axis_microvolt_per_K": {"a": {"300 K": [-328, -193, -101, -27], "600 K": [-522, -337, -179, -58], "900 K": [-244, -402, -239, -88]}, "c": {"300 K": [-376, -245, -121, -57], "600 K": [-572, -388, -218, -97], "900 K": [-125, -435, -284, -126]}}, "conductivity_over_relaxation_time_1e18_per_ohm_m_s": {"300 K": [0.18, 1.5, 11, 44], "600 K": [0.1, 0.99, 8.1, 39], "900 K": [0.2, 0.66, 5.6, 33]}, "conductivity_over_relaxation_time_by_axis_1e18_per_ohm_m_s": {"a": {"300 K": [0.24, 2.0, 14, 51], "600 K": [0.13, 1.3, 9.9, 45], "900 K": [0.23, 0.79, 6.7, 37]}, "c": {"300 K": [0.056, 0.56, 5.6, 31], "600 K": [0.048, 0.47, 4.4, 29], "900 K": [0.13, 0.38, 3.4, 25]}}, "undoped_seebeck_coefficient_microvolt_per_K": {"600 K": -249, "900 K": -81}, "undoped_seebeck_coefficient_with_scattering_by_density_of_states_microvolt_per_K": {"600 K": -511, "900 K": -274}, "undoped_seebeck_coefficient_by_axis_microvolt_per_K": {"a": {"600 K": -312, "900 K": -115}, "c": {"600 K": -3, "900 K": 31}}, "undoped_conductivity_over_relaxation_time_1e18_per_ohm_m_s": {"600 K": 0.011, "900 K": 0.18}, "undoped_conductivity_over_relaxation_time_by_axis_1e18_per_ohm_m_s": {"a": {"600 K": 0.013, "900 K": 0.21}, "c": {"600 K": 0.0067, "900 K": 0.13}}, "undoped_carriers_of_each_sign_per_cm3": {"600 K": 7.1e+16, "900 K": 1.6e+18}, "fermi_level_above_the_conduction_band_bottom_eV": {"300 K": [-0.02, 0.06, 0.16, 0.32], "600 K": [-0.15, -0.03, 0.11, 0.3], "900 K": [-0.27, -0.15, 0.04, 0.26]}, "conductivity_mass_in_electron_masses": {"300 K": [0.16, 0.18, 0.26, 0.64], "600 K": [0.27, 0.28, 0.35, 0.72], "900 K": [0.44, 0.45, 0.5, 0.86]}, "seebeck_mass_in_electron_masses": {"300 K": [0.29, 0.44, 0.82, 1.1], "600 K": [0.68, 0.73, 0.92, 1.2], "900 K": [0.95, 0.96, 1.0, 1.2]}, "highest_power_factor_over_relaxation_time_1e10_W_per_m_K2_s": {"300 K": 12, "600 K": 30, "900 K": 42}, "doping_at_that_power_factor_per_cm3": {"300 K": 1e+20, "600 K": 2e+20, "900 K": 3e+20}, "seebeck_coefficient_at_that_power_factor_microvolt_per_K": {"300 K": -106, "600 K": -146, "900 K": -168}, "gap_of_these_bands_eV": 0.68}, "ground_state": {"method": "r²SCAN+rVV10", "program": "dft", "energy_above_hull_meV_per_atom": 2, "magnetic_order": "none"}, "notes_on_the_results": {"notes": ["The undoped crystal's own electrons and holes change the coefficient by 10 μV/K or more up to 10¹⁹ per cm³ at 900 K, and the second set's often at heavier doping and lower temperature too. Those values hang on the gap, and on giving electrons and holes the same relaxation time. r²SCAN usually makes a gap too narrow. HSE06 gives these bands a gap of 0.89 eV.", "The bands have a gap of 0.68 eV, against a gap of 0.79 eV without spin–orbit coupling.", "Within 0.3 eV of their bottom, the conduction bands have minima at the zone-boundary point k = (0, 0, 1.5) (one valley) and at a point near k = (0.35, −0.17, 0.35) (6 valleys, 0.10 eV higher). Here k is in the reciprocal axes of the conventional cell. Valleys with a barrier of under 15 meV between them count as one.", "The undoped values hang on the gap, and the coefficient above all on the assumption that electrons and holes have the same relaxation time. At 600 K they hold only for a perfect crystal, since a real one's defects can outnumber so few carriers. At 300 K the gap is too wide for the sums to give them."]}, "run_times": {"this_property": ["r²SCAN single point, 2 runs (10 atoms): 8 s (50 k-points) and 16 s (162 k-points) on 4 vCPUs (AMD EPYC).", "r²SCAN single point with band energies, 2 runs (10 atoms, 98 k-points): 9 s (bands at 89 k-points) and 10 s (bands at 67 k-points) on 16 vCPUs (AMD EPYC).", "r²SCAN single point with band energies, 2 runs (10 atoms, 98 k-points): 13 s (bands at 19 k-points) and 18 s (bands at 45 k-points) on 4 vCPUs (AMD EPYC).", "r²SCAN+SOC single point with band energies, 4 runs (10 atoms, 81 k-points): from 12 s (bands at 9 k-points) to 59 s (bands at 178 k-points) on 16 vCPUs (AMD EPYC), summing to 2.2 min.", "BoltzTraP2, band interpolation and Boltzmann transport (10 atoms, 7 bands, 307 irreducible k-points): 15 s on 4 vCPUs (AMD EPYC).", "BoltzTraP2, band interpolation and search for valleys (10 atoms, 7 bands, 307 irreducible k-points): 10 s on 4 vCPUs (AMD EPYC).", "Together these used 45 vCPU-minutes."]}}